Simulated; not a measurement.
{"reaction": "Cu(acac)2 + SiH4 → Cu(SiH3)(acac) + Hacac", "what": "Silylation in the gas: the SiH3 of SiH4 takes the place of acac on Cu, and that leaves with its H.", "abbreviations": {"Hacac": "acetylacetone (enol), C5H8O2", "acac": "acetylacetonate, C5H7O2"}, "about": "One reaction of two uncharged molecules in the gas. The first is a precursor for atomic layer or chemical vapour deposition, a fragment of one or the product of its earlier exchanges, and the other a co-reactant, etchant, by-product or radical that it may meet. Such reactions run where doses overlap, and are only analogues of those on a surface. The reaction was listed by rule, so the same pair may react faster in another way, and its molecules may never have been made. Each is taken as a monomer, though some, such as BH3 and many of Al's, dimerise. Formulas show which atoms are joined, and no multiple bonds.", "method": {"program": "PySCF 2.15.1, in Gaussian basis sets with density fitting. Elements beyond Kr have scalar-relativistic core potentials, and lighter ones no relativity.", "search": "The learned potential OrbMol-v2 searched each molecule's shapes, conformers and spins. It sought the path from random guesses with the bonds half made, and by drawing the free molecules together, and followed each saddle down on both sides. Isomers of one complex are taken to interconvert freely.", "structures": "The lowest few forms of each molecule and the lowest path's saddles were relaxed in ωB97X-D3(BJ), in def2-TZVP with def2-SVP on C and H. So were that path's intermediates, and the reactants' complex and the deepest one where the potential binds them by over 34 kJ/mol, in one whole spin. That functional also gave the harmonic vibrations (by finite differences), the dipoles, the Mayer bond orders and the Hirshfeld charges, whose free atoms are spherical, spin-restricted Hartree–Fock ones.", "energies": "Single points on those structures in def2-TZVPD, with no counterpoise correction. ωB97M-V is the main method, and each molecule has the spin that is lowest in it. Open shells are unrestricted, and so is a singlet saddle, pair's complex or molecule with a partly filled d shell, where ωB97X-D3(BJ) finds that lower. Those states were tested for stability only in that functional, from which the others start. The d⁰ molecules of Cr, Ru and Os were tested too, unless a doubt says otherwise, but are taken as open shells only where all four functionals prefer that by 8 kJ/mol or more, since exact exchange favours it. Other singlet molecules are restricted and untested. r²SCAN has no exact exchange, and usually puts barriers too low. Spin–orbit coupling is left out, but for the levels of free O, OH and halogen atoms, which are from separate first-order PBE0 runs in our DFT code.", "thermal_terms": "Ideal gases at 1 bar, of rigid rotors with unscaled harmonic vibrations, each in one conformer. The entropy of modes under about 100 cm⁻¹ is damped by Grimme's formula. All the methods share these terms.", "rates": "Transition-state theory from the free reactants over each saddle, with Eckart's tunnelling. That is in series with their meeting, as hard spheres 5 Å across, and with the products' parting, by detailed balance with such a meeting (or for a single product, with its falling apart at kT/h). They're forward rates, in the limit of high pressure, with any complex in a steady state. An error of 10 kJ/mol changes one eightfold at 300 °C. The shared entropies' error can be tenfold too, and isn't in the spread."}, "known_errors": ["Against measurements on small molecules, ωB97M-V missed three of our five marks. Its reaction enthalpies are off by 7 kJ/mol on average (8%) in 27 cases with no transition metal, which passed, and by 20 (24%) in 14 with one, which missed. Its 16 rates of abstraction are off threefold on average, which passed. Its 12 other rates are off twentyfold, and their changes between like cases by 106%, which missed. The worst are its only two of transition metals: Ti(NMe2)4 with NH3 is ten million times too slow, for no known reason, and Fe(CO)4 with H2, which changes spin, 20,000 times too fast. Its 20 activation energies are off by 7 kJ/mol (42%), which missed. In that order CCSD(T), which lacks that Ti case, is off by 6%, 16%, elevenfold, eightfold and 21%. Four more cases have no calculated rate. Nearly all the rates are of silanes and germanes, and none is of Mo, W, Ru, Rh or Ir, nor of an exchange between centres, a silylation, an addition to an oxo or a transfer of O.", "In 47 random cases with a rate, most of them small, a separate search from other random starts gave one over ten times higher in 1 (2%), by 300,000 times, and over ten times lower in 2.", "DFT refines only the potential's lowest saddle for a stage, unless that fails. "], "molecules": {"Cu(acac)2": {"spin": "doublet", "reacting_bonds": ["Cu–O 1.92 Å, order 0.58; summed over that group's 2 donor atoms, 1.16"], "charges_e": ["Cu +0.65"], "dipole_D": 0.0, "symmetry_number": 4}, "SiH4": {"spin": "singlet", "reacting_bonds": ["H–Si 1.48 Å, order 0.96"], "dipole_D": 0.0, "symmetry_number": 12}, "Cu(SiH3)(acac)": {"spin": "doublet", "reacting_bonds": ["Cu–Si 2.30 Å, order 0.93"], "charges_e": ["Cu +0.48"], "dipole_D": 3.53, "symmetry_number": 1}, "Hacac": {"spin": "singlet", "reacting_bonds": ["H–O 1.01 Å, order 0.86"], "dipole_D": 3.23, "symmetry_number": 1}}, "reaction_enthalpy_at_298_K_kJ_mol": {"ωB97M-V": 124.0, "PW6B95-D3(BJ)": 123.2, "PBE0-D3(BJ)": 111.4, "r²SCAN-D4": 120.4, "range": "12.6 kJ/mol, 11% of their mean size", "signs": "agree"}, "of_which_zero_point_kJ_mol": 7.2, "reaction_entropy_at_298_K_J_mol_K": 64.5, "ωB97M-V_reaction_free_energy_at_1_bar_kJ_mol": {"100 °C": 99.8, "200 °C": 93.2, "300 °C": 86.5, "400 °C": 79.9}, "paths": [{"whole_spin": "doublet", "tries": 144, "path": "The lowest found. A lower one may exist.", "stages": [{"saddle_between": "the reactants' complex and the products' complex, by descents on the potential, whose saddle is like this one", "imaginary_mode_cm-1": "1397i", "enthalpy_over_the_free_reactants_at_298_K_kJ_mol": {"ωB97M-V": 152.0, "PW6B95-D3(BJ)": 145.5, "PBE0-D3(BJ)": 127.7, "r²SCAN-D4": 120.7, "range": "31.3 kJ/mol, 23% of their mean size", "signs": "agree"}, "of_which_zero_point_kJ_mol": -3.7, "entropy_at_298_K_J_mol_K": -121.3, "parting": ["Cu–O 1.94 Å, order 0.52; summed over that group's 2 donor atoms, 0.58", "H–Si 1.81 Å, order 0.37"], "forming": ["Cu–Si 2.47 Å, order 0.59", "H–O 1.29 Å, order 0.34"], "other_bonds_between_the_two": ["Cu–H 1.82 Å, order 0.21"], "charge_on_the_first_reactants_atoms_e": 0.08, "spin_on_them": 0.83, "structure_Å": "Cu 0.00 0.00 0.00; C 2.47 -2.67 2.11; H 3.25 -2.77 1.33; H 2.84 -1.95 2.85; H 2.30 -3.64 2.58; C 1.22 -2.11 1.47; O 1.37 -0.97 0.91; C 0.02 -2.84 1.53; H 0.04 -3.80 2.05; C -1.20 -2.40 0.99; C -2.43 -3.28 1.13; H -2.22 -4.21 1.68; H -2.81 -3.52 0.12; H -3.21 -2.71 1.65; O -1.39 -1.31 0.37; C -2.93 2.56 -1.72; H -2.72 3.42 -1.06; H -3.78 2.01 -1.27; H -3.21 2.93 -2.71; C -1.72 1.66 -1.74; O -1.33 1.29 -0.60; C -1.19 1.29 -3.00; H -1.76 1.64 -3.86; C -0.11 0.45 -3.30; C 0.08 -0.01 -4.72; H 1.09 0.27 -5.06; H -0.68 0.40 -5.41; H 0.02 -1.11 -4.74; O 0.78 0.00 -2.49; Si 1.67 1.82 -0.20; H 1.43 3.05 -1.00; H 3.12 1.51 -0.18; H 0.98 0.64 -1.39; H 1.23 2.12 1.20"}], "lowest_complexes_found": [{"what": "the products' complex", "enthalpy_over_the_free_reactants_at_298_K_kJ_mol": {"ωB97M-V": 67.4, "PW6B95-D3(BJ)": 69.8, "PBE0-D3(BJ)": 59.7, "r²SCAN-D4": 65.1, "range": "10.1 kJ/mol, 15% of their mean size", "signs": "agree"}, "entropy_at_298_K_J_mol_K": -107.6, "parting": ["Cu–O 2.09 Å, order 0.28", "H–Si 4.15 Å, order 0.00"], "forming": ["Cu–Si 2.33 Å, order 0.88", "H–O 1.00 Å, order 0.90"], "charge_on_the_first_reactants_atoms_e": 0.1, "spin_on_them": 0.72}]}], "rates": {"°C": [100, 200, 300, 400], "log10_rate_constant_cm3_per_molecule_and_s": {"ωB97M-V": [-33.6, -29.1, -26.2, -24.1], "PW6B95-D3(BJ)": [-32.7, -28.4, -25.6, -23.6], "PBE0-D3(BJ)": [-30.2, -26.5, -24.0, -22.2], "r²SCAN-D4": [-29.7, -26.0, -23.6, -21.8], "range": [3.9, 3.1, 2.6, 2.3]}, "ωB97M-V_log10_chance_per_collision": [-24.2, -19.8, -16.9, -14.8], "ωB97M-V_limited_at_300_°C_by": "a saddle", "ωB97M-V_tunnelling_factor_at_the_highest_saddle": [3.5, 2.2, 1.7, 1.5]}, "run_times": ["search over shapes, conformers and spins, with the learned potential OrbMol-v2 (29 atoms): 70 s on 16 vCPUs (Intel Xeon).", "ωB97X-D3(BJ) relaxations and vibrations, and single points in four functionals, in PySCF (29 atoms): 5,651 s on 16 vCPUs (AMD EPYC).", "search over shapes, conformers and spins, with the learned potential OrbMol-v2, 3 runs (5 to 19 atoms): 13 to 69 s each on 4 vCPUs (AMD EPYC, Intel Xeon).", "ωB97X-D3(BJ) relaxations and vibrations, and single points in four functionals, in PySCF (5 atoms): 24 s on 4 vCPUs (AMD EPYC).", "ωB97X-D3(BJ) relaxations and vibrations, and single points in four functionals, in PySCF, 2 runs (15 to 19 atoms): 399 to 2,492 s each on 8 vCPUs (AMD EPYC).", "search for a reaction's path, with the learned potential OrbMol-v2, 2 runs (34 atoms): 1,926 to 2,326 s each on 16 vCPUs (AMD EPYC).", "ωB97X-D3(BJ) saddle search and vibrations, and single points in four functionals, in PySCF (34 atoms): 5,696 s on 32 vCPUs (AMD EPYC).", "ωB97X-D3(BJ) relaxation of a complex, its vibrations, and single points in four functionals, in PySCF (34 atoms): 8,360 s on 32 vCPUs (Intel Xeon)."]}